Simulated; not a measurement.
{"series": "Cl at the grain boundaries of W (bcc)", "what_changes": "the boundary", "about": "These values are gathered from the members' own records, and the series may have further members that aren't given here. A pair of members is compared in the methods that have both. The methods disagree on it if two put it in opposite orders, each by more than any stated margin, and it's otherwise too close to tell if one is within that margin. Signs are counted likewise. A percentage is null where the mean size is within the margin. Agreement between methods doesn't show that they're right.", "quantities": [{"quantity": "segregation energy, in eV: the guest's lowest form at the boundary less its lowest in the bulk, so negative where it's bound", "methods_and_checks": ["r²SCAN relaxations, from a learned potential's search, with the other methods as single points on those structures, scaled to their own lattices. They're at 0 K, with one guest in a small periodic cell. In our tests on 14 cases in metals, twice the area moved the lowest segregation energy by 0.04 eV on average (6% of the mean size, and at most 0.20 eV), and the change in the work of separation by 0.05 eV on average (5% of the mean size, and at most 0.39 eV). Harder searches on other potentials found a form over 0.05 eV lower, in the bulk or at the boundary, in none of 40 random cases, and on the faces in 1 of 40. This sort missed its lab check, of segregation energies in metals. Differences between guests' enthalpies in one metal were off by 0.43 eV, or 139% of their measured size. The median of three of our higher-energy boundaries stood for a polycrystal. Ours is the lowest site's energy at 0 K, while a measurement is made hot, and averages over many sites."], "members": [{"member": "Σ3 (112)[1-10] symmetric tilt boundary", "r²SCAN": -0.87, "PBEsol": -0.7, "RPBE": -0.76}, {"member": "Σ5 (310)[001] symmetric tilt boundary", "r²SCAN": -2.34, "PBEsol": -2.04, "RPBE": -2.06}, {"member": "Σ3 (111)[1-10] symmetric tilt boundary", "r²SCAN": -2.49, "PBEsol": -2.16, "RPBE": -2.0}, {"member": "Σ11 (113)[1-10] symmetric tilt boundary", "r²SCAN": -3.28, "PBEsol": -2.87, "RPBE": -2.8}, {"member": "Σ9 (114)[1-10] symmetric tilt boundary", "r²SCAN": -3.21, "PBEsol": -2.85, "RPBE": -2.73}, {"member": "Σ17 (530)[001] symmetric tilt boundary", "r²SCAN": -2.8, "PBEsol": -2.35, "RPBE": -2.41}, {"member": "Σ5 (210)[001] symmetric tilt boundary", "r²SCAN": -3.38, "PBEsol": -2.93, "RPBE": -2.92}, {"member": "Σ9 (221)[1-10] symmetric tilt boundary", "r²SCAN": -3.49, "PBEsol": -3.09, "RPBE": -3.08}], "agreement": {"margin": 0.05, "all methods": {"on_each_member's_sign": {"agree": 8, "disagree": 0}, "on_each_pair's_order": {"agree": 26, "disagree": 1, "too_close_to_tell": 1}}, "PBEsol against r²SCAN": {"on_each_member's_sign": {"agree": 8, "disagree": 0}, "on_each_pair's_order": {"agree": 27, "disagree": 0, "too_close_to_tell": 1}, "mean_difference": 0.359, "mean_absolute_difference_as_percent_of_the_mean_size": 13.1, "mean_absolute_difference_in_changes_between_members_as_percent_of_their_mean_size": 11.4}, "RPBE against r²SCAN": {"on_each_member's_sign": {"agree": 8, "disagree": 0}, "on_each_pair's_order": {"agree": 27, "disagree": 1}, "mean_difference": 0.387, "mean_absolute_difference_as_percent_of_the_mean_size": 14.2, "mean_absolute_difference_in_changes_between_members_as_percent_of_their_mean_size": 15.1}}}, {"quantity": "change in the ideal work of separation, in eV for each guest, when the boundary is parted into two free faces, with the guest in its lowest form on or just under either face", "methods_and_checks": ["r²SCAN relaxations, from a learned potential's search, with the other methods as single points on those structures, scaled to their own lattices. They're at 0 K, with one guest in a small periodic cell. In our tests on 14 cases in metals, twice the area moved the lowest segregation energy by 0.04 eV on average (6% of the mean size, and at most 0.20 eV), and the change in the work of separation by 0.05 eV on average (5% of the mean size, and at most 0.39 eV). Harder searches on other potentials found a form over 0.05 eV lower, in the bulk or at the boundary, in none of 40 random cases, and on the faces in 1 of 40. This sort passed its lab check, of the sign of a guest's effect on cohesion in metals. Most of those measurements are loose, and the size of the change is unchecked."], "members": [{"member": "Σ3 (112)[1-10] symmetric tilt boundary", "r²SCAN": -7.1, "PBEsol": -6.42, "RPBE": -6.73}, {"member": "Σ5 (310)[001] symmetric tilt boundary", "r²SCAN": -5.57, "PBEsol": -5.02, "RPBE": -5.39}, {"member": "Σ3 (111)[1-10] symmetric tilt boundary", "r²SCAN": -4.99, "PBEsol": -4.43, "RPBE": -4.98}, {"member": "Σ11 (113)[1-10] symmetric tilt boundary", "r²SCAN": -4.68, "PBEsol": -4.21, "RPBE": -4.69}, {"member": "Σ9 (114)[1-10] symmetric tilt boundary", "r²SCAN": -4.7, "PBEsol": -4.17, "RPBE": -4.69}, {"member": "Σ17 (530)[001] symmetric tilt boundary", "r²SCAN": -5.1, "PBEsol": -4.71, "RPBE": -5.03}, {"member": "Σ5 (210)[001] symmetric tilt boundary", "note": "Relaxed again without the guest, the host of the form that the cut leaves ends in another form, 0.19 eV below the clean parted cell in r²SCAN. The guest's energies there count from that host. If it takes that form only once the guest has gone, they're too high by as much.", "r²SCAN": -4.69, "PBEsol": -4.28, "RPBE": -4.68}, {"member": "Σ9 (221)[1-10] symmetric tilt boundary", "r²SCAN": -4.53, "PBEsol": -4.05, "RPBE": -4.47}], "agreement": {"margin": 0.05, "all methods": {"on_each_member's_sign": {"agree": 8, "disagree": 0}, "on_each_pair's_order": {"agree": 24, "disagree": 0, "too_close_to_tell": 4}}, "PBEsol against r²SCAN": {"on_each_member's_sign": {"agree": 8, "disagree": 0}, "on_each_pair's_order": {"agree": 25, "disagree": 0, "too_close_to_tell": 3}, "mean_difference": 0.509, "mean_absolute_difference_as_percent_of_the_mean_size": 9.8, "mean_absolute_difference_in_changes_between_members_as_percent_of_their_mean_size": 12.8}, "RPBE against r²SCAN": {"on_each_member's_sign": {"agree": 8, "disagree": 0}, "on_each_pair's_order": {"agree": 24, "disagree": 0, "too_close_to_tell": 4}, "mean_difference": 0.0875, "mean_absolute_difference_as_percent_of_the_mean_size": 1.7, "mean_absolute_difference_in_changes_between_members_as_percent_of_their_mean_size": 15.6}}}]}